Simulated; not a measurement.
{"material": "P-3m1 Bi₄GeTe₇(0001) on F-43m GaSb(111)A", "family": "junctions of semiconductors and insulators", "design": {"substrate": "GaSb", "film": "Bi4GeTe7", "fit": 1}, "method": "Our DFT code. r²SCAN+rVV10 with PAW at 480 eV and a dipole correction, on two stoichiometric slabs that meet at one interface, in vacuum. A metal's slab is about 12 Å thick, and another's about 18 to 22 Å, or less in the densest crystals. The learned potential PET-MAD, with D3, thins the strained film, relaxes each slab's far face, and searches the placings of a few stored endings. It moves a magnetic metal, and some other magnets, only as a whole, and those thin as a usual metal does. For up to three pairs of endings, DFT then relaxes up to 6 Å on each side of the interface, with the rest of the film rigid, and the same atoms of each slab alone. The values are those of the pair with the highest work of separation less the cost of its two cuts, which is the potential's less what the bare slabs gain in DFT. Band edges are the unstrained bulk crystals' in HSE06, plus spin–orbit shifts from r²SCAN in VASP where an element is as heavy as Cu (in a magnet, only with Se, Br, Te or I). They are lined up by the atoms' potentials in each slab's middle, and followed to the interface along any field there. Where a metal's carriers enter r²SCAN's own bands, they are read just behind the relaxed atoms. The crystals were relaxed once beforehand in VASP's r²SCAN+rVV10, and PET-MAD ranked their faces.", "check_against_measurements": {"summary": "The valence offsets were compared with published measurements on 103 pairs, whatever face was measured, and the conduction offsets on 40, many of them derived from measured gaps. They were 0.91 and 0.93 eV off (root mean square). Half of the valence offsets were within 0.38 eV, but 19 missed by over 1 eV, and the worst by 3.9 eV. Sorted afterwards, those with a face that is said to be made neutral by a partly filled plane, or with a warning of a field, did no better than predicting no change, and those with a gap of over 6 eV were about 1.2 eV off. The work and the dipole are unchecked. About a fifth of the library was added after this comparison: most of its magnets, ordered alloys and semimetals, every crystal of over 24 atoms, and those with Pr, Nd or a noble gas.", "properties": {"valence offset": {"bar": "missed, with a mean error in a change of 0.92 eV, against a bar of 0.35 and 1.76 for predicting no change", "least_change_taken_as_resolved": "0.95 eV"}, "conduction offset": {"bar": "missed, with a mean error in a change of 0.70 eV, against a bar of 0.35 and 1.42 for predicting no change", "least_change_taken_as_resolved": "0.95 eV"}}}, "known_limit": "Our DFT code often warns that a k-mesh, which is shifted off Γ, lacks the crystal's symmetry. For 107 bulk crystals with that warning, the HSE06 gaps were within 0.1 eV of VASP's. Its effect on the slabs is untested.", "no_result": "The band edges of bulk Bi₄GeTe₇ couldn't be calculated, so no DFT was run on the interface. The electrons did not reach self-consistency.", "run_times": ["r²SCAN+rVV10 potentials and edges of a bulk crystal in our DFT code, 2 runs (2 to 12 atoms): 4 to 7 s each on 16 vCPUs (AMD EPYC).", "HSE06 band edges of a bulk crystal in our DFT code, 2 runs (2 to 12 atoms): 8 to 29 s each on 16 vCPUs (AMD EPYC).", "structure search with the learned potential PET-MAD and D3 (104 atoms): 309 s on 16 vCPUs (AMD EPYC)."]}